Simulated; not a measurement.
{"material": "Fm-3m ThP(100) on R-3m CuFeO₂(01-12)", "family": "metals on semiconductors and insulators", "design": {"substrate": "CuFeO2", "film": "ThP", "fit": 1}, "method": "One abrupt interface between two stoichiometric slabs in vacuum, at 0 K, with the film strained to the substrate. Indices are on the axes of each space group's standard setting. Each crystal was relaxed beforehand in r²SCAN+rVV10 in VASP. The learned potential PET-MAD ranked its faces and endings, and with D3 chose the arrangement, and but for magnetic metals and some other magnets set the film's thinning and inner displacements and each slab's far face, which DFT holds as they are. r²SCAN+rVV10 in our DFT code (PAW, 480 eV, dipole correction) relaxed up to 6 Å on each side of the interface, and the same atoms of each slab alone, for up to three pairs of endings. The values are those of the pair with the highest work of separation less the cost of its two cuts, which is the potential's less what the bare slabs gain in DFT. Band edges are those of the unstrained bulk crystals in HSE06, plus any spin–orbit shift from r²SCAN in VASP, lined up by the atoms' potentials in each slab's middle, and followed to the interface along any field there.", "check_against_measurements": {"summary": "The barriers were compared with published measurements on 249 pairs, whatever face was measured and with a pair's two barriers related by its measured gap, and were 0.45 eV off for electrons and 0.53 for holes (root mean square), with the largest misses on wide gaps. Their differences between two substrates under one metal beat predicting none, though for electrons only narrowly without the gaps of over 5 eV, but those between two metals on one substrate didn't: they were 0.44 eV off against 0.38, though 70% of those measured at 0.2 eV or more had the right sign. The works were compared with those of 62 pairs, mostly from liquid drops on ceramics or glass and then raised by 28% (the median by which the solid metals' calculated surface energies exceed their liquids' measured surface tensions), and were 0.76 J/m² too high on average, most of all on nitrides, SiC and diamond, and their differences were worse than predicting none (1.04 against 0.54 J/m²). The dipole is unchecked. Where two metals' barriers were calculated to differ by 0.65 eV or more, the measured difference was typically a third of that, so a ranking of metals is the calculation's, and may not hold in real contacts. The 25 electron barriers that were calculated at 0.6 eV or less, with 1.5 eV or more for holes, were 0.5 eV too low on average. About a fifth of the library was added after this comparison: most of its magnets, ordered alloys and semimetals, every crystal of over 24 atoms, and those with Pr, Nd or a noble gas. Eleven electron barriers with those metals, seven of them Cr's, were then 0.77 eV off, or 0.43 without Cr on BN, which was 2.2 eV too low. Three more were stopped unfinished.", "properties": {"electron barrier": {"bar": "missed, with an error in a change of substrate of 0.63 eV, against a bar of 0.40 and 1.31 for predicting no change", "least_change_taken_as_resolved": "0.65 eV"}, "hole barrier": {"bar": "missed, with an error in a change of substrate of 0.80 eV, against a bar of 0.40 and 1.71 for predicting no change", "least_change_taken_as_resolved": "0.8 eV"}}, "failed": {"a barrier's change between two metals on one substrate": "an error of 0.44 eV, against a bar of 0.40 and 0.38 for predicting no change", "work of separation": "an error in a change of 1.04 J/m², against a bar of 0.45 and 0.54 for predicting no change"}}, "known_limit": "Against measurements of liquid metals on crystals with a gap, this method's works of separation did worse than predicting no change. They are those of ideal, clean faces, and can be many times the measured ones, above all on diamond, SiC and nitrides. Our DFT code often warns that a k-mesh, which is shifted off Γ, lacks the crystal's symmetry. For 107 bulk crystals with that warning, the HSE06 gaps were within 0.1 eV of VASP's. Its effect on the slabs is untested.", "warnings": ["HSE06 can miss a magnet's gap by over 1 eV. It makes those of iron(III)'s and chromium(III)'s oxides too wide, and those of manganese(II)'s compounds too narrow.", "Nothing tests whether the two crystals would react, or whether this interface could be grown. Other faces, endings or oxygen contents can give very different values."], "caution": "Some of these results are doubtful; see the notes after them.", "substrate": {"formula": "CuFeO2", "space_group": "R-3m", "lattice_lengths_A": [3.002, 3.002, 17.233], "face": "(01-12)", "cells_in_the_ending": 1, "outer_planes_before_relaxing": "O₂, Cu₂Fe₂ at 0.5 Å, O₂ at 1.1 Å, O₂ at 2.5 Å", "hse06_gap_eV": 1.72, "r2scan_rvv10_gap_without_spin_orbit_coupling_eV": 0.54, "spin_orbit_coupling_included": false, "bare_ionisation_energy_eV": 5.77, "bare_electron_affinity_eV": 4.05}, "film": {"formula": "ThP", "space_group": "Fm-3m", "lattice_lengths_A": [5.854, 5.854, 5.854], "face": "(100)", "cells_in_the_ending": 1, "outer_planes_before_relaxing": "ThP, ThP at 2.9 Å", "note": "The lattice lengths are the unstrained crystal's, and the bare levels the strained film's.", "bare_work_function_eV": 2.88}, "fit": "4 cells of ThP(100) on 2 of CuFeO₂(01-12), with [001] along [2-1-10], in 72.0 Å² and 176 atoms; the film is strained by +2.5% and +2.5% in the plane and −0.5% along its normal", "values": {"electron_barrier_eV": 0.64, "hole_barrier_eV": 1.07, "work_of_separation_J_per_m2": 2.06, "shortest_distance_across_A": 2.31, "interface_dipole_eV": -1.82}, "standard_errors": {"electron_barrier_eV": 0.2, "hole_barrier_eV": 0.2, "interface_dipole_eV": 0.2}, "definitions": {"electron_barrier_eV": "The substrate's conduction edge less the Fermi level.", "hole_barrier_eV": "The Fermi level less the substrate's valence edge.", "work_of_separation_J_per_m2": "The energy to part the interface into two relaxed slabs, with the film still strained.", "shortest_distance_across_A": "The shortest distance between an atom of the substrate and one of the film.", "interface_dipole_eV": "How far joining raises the film's levels against the substrate's, from where a common vacuum level puts them.", "standard_errors": "Rough allowances for tied endings, a field in a slab, charge in r²SCAN's bands or a semimetal's gap on the k-mesh. They aren't statistical, and leave out the method's own error."}, "search": ["the learned potential PET-MAD, with D3's dispersion, relaxed 32 placings, and has a work of separation of 1.09 J/m² for this one", "CuFeO₂ ends, before relaxing and in one cell of its face, in O₂, Cu₂Fe₂ at 0.5 Å, O₂ at 1.1 Å, O₂ at 2.5 Å", "ThP ends, before relaxing and in one cell of its face, in ThP, ThP at 2.9 Å", "the potential has no spin, and was given Ga in place of Fe"], "other_endings": [], "bonding": "shortest distance across 2.31 Å (Th–O, the film's atom first); contacts within 1.17 times their covalent radii and 0.7 Å of both atoms' shortest: Th–O 11.1 per nm² at 2.31–2.46 Å, P–Fe 2.8 per nm² at 2.65 Å, Th–Fe 2.8 per nm² at 2.86 Å", "magnetism": ["bulk CuFeO₂ is antiferromagnetic, with 4.1 µB on Fe, which came lowest from 4 collinear starts in VASP's r²SCAN before it was relaxed, though another nearly ties with it; longer and non-collinear orders weren't tried, and the real crystal's may differ", "in our DFT code's spheres, which differ from VASP's, its magnetic atoms nearest the interface have 3.2 to 3.4 µB on Fe, against 3.7 µB on Fe at the bare face; inside the slab they have 3.9 µB on Fe", "CuFeO₂'s cells are counted as magnetic ones, and its slab's moments needn't cancel", "CuFeO₂'s edges leave out spin–orbit coupling", "with spins started as in the bulk, the joined cell has 0.0 µB, and its parts 0.0"], "moments_of_the_structures_atoms_bohr_magnetons": [-0.3, 0.3, -0.01, 3.73, 0.01, -3.73, -0.28, 0.28, -0.33, 0.33, 0.01, 3.88, -0.01, -3.88, -0.3, 0.3, -0.3, 0.3, -0.0, 3.86, 0.0, -3.86, -0.29, 0.29, -0.29, 0.29, -0.0, 3.9, 0.0, -3.9, -0.3, 0.3, -0.3, 0.3, -0.0, 3.9, 0.0, -3.9, -0.3, 0.3, -0.29, 0.29, -0.0, 3.9, 0.0, -3.9, -0.3, 0.3, -0.29, 0.29, 0.0, 3.88, -0.0, -3.88, -0.3, 0.3, -0.24, 0.24, 0.01, 3.77, -0.01, -3.77, -0.26, 0.26, -0.16, 0.16, -0.01, 3.21, 0.01, -3.2, -0.13, 0.13, -0.3, 0.3, -0.01, 3.73, 0.01, -3.73, -0.28, 0.28, -0.33, 0.33, 0.01, 3.88, -0.01, -3.88, -0.3, 0.3, -0.3, 0.3, -0.0, 3.86, 0.0, -3.86, -0.29, 0.29, -0.29, 0.29, -0.0, 3.9, 0.0, -3.9, -0.3, 0.3, -0.3, 0.3, -0.0, 3.9, 0.0, -3.9, -0.3, 0.3, -0.29, 0.29, -0.0, 3.9, 0.0, -3.9, -0.3, 0.3, -0.29, 0.29, 0.0, 3.88, -0.0, -3.88, -0.3, 0.3, -0.25, 0.25, 0.01, 3.77, -0.01, -3.77, -0.24, 0.24, -0.16, 0.16, -0.01, 3.35, 0.01, -3.35, -0.13, 0.13, -0.0, 0.0, -0.0, -0.0, -0.01, -0.0, 0.04, -0.04, 0.0, -0.0, 0.0, 0.0, 0.01, 0.0, -0.04, 0.04, -0.0, 0.0, -0.0, -0.0, -0.01, -0.0, 0.0, -0.03, 0.0, -0.0, 0.0, 0.0, 0.01, 0.0, -0.0, 0.03], "structure": {"cell_A": [[6.003, 0.0, 0.0], [0.0, 12.0, 0.0], [0.0, 0.0, 44.8]], "symbols": "O O Cu Fe Cu Fe O O O O Cu Fe Cu Fe O O O O Cu Fe Cu Fe O O O O Cu Fe Cu Fe O O O O Cu Fe Cu Fe O O O O Cu Fe Cu Fe O O O O Cu Fe Cu Fe O O O O Cu Fe Cu Fe O O O O Cu Fe Cu Fe O O O O Cu Fe Cu Fe O O O O Cu Fe Cu Fe O O O O Cu Fe Cu Fe O O O O Cu Fe Cu Fe O O O O Cu Fe Cu Fe O O O O Cu Fe Cu Fe O O O O Cu Fe Cu Fe O O O O Cu Fe Cu Fe O O O O Cu Fe Cu Fe O O Th P Th P Th P Th P Th P Th P Th P Th P Th P Th P Th P Th P Th P Th P Th P Th P", "substrate_atoms": 144, "positions_from_the_learned_potential_A": [[1.5, 4.73, 6.53], [1.5, 10.73, 6.53], [1.5, 8.95, 7.09], [3.0, 11.74, 7.1], [1.5, 2.95, 7.09], [3.0, 5.74, 7.1], [1.5, 7.11, 7.46], [1.5, 1.11, 7.46], [3.0, 5.5, 9.01], [3.0, 11.5, 9.01], [3.0, 9.72, 9.5], [1.5, 0.74, 9.43], [3.0, 3.72, 9.5], [1.5, 6.73, 9.43], [3.0, 7.93, 9.96], [3.0, 1.93, 9.96], [1.5, 6.24, 11.35], [1.5, 0.24, 11.35], [1.5, 10.49, 11.88], [3.0, 1.5, 11.88], [1.5, 4.49, 11.88], [3.0, 7.49, 11.88], [1.5, 8.75, 12.41], [1.5, 2.75, 12.41], [3.0, 6.99, 13.84], [3.0, 0.99, 13.84], [3.0, 11.25, 14.37], [1.5, 2.25, 14.37], [3.0, 5.25, 14.37], [1.5, 8.25, 14.37], [3.0, 9.5, 14.9], [3.0, 3.5, 14.9], [1.5, 7.74, 16.33], [1.5, 1.74, 16.33], [1.5, 12.0, 16.86], [3.0, 3.0, 16.86], [1.5, 6.0, 16.86], [3.0, 9.0, 16.86], [1.5, 10.25, 17.38], [1.5, 4.25, 17.38], [3.0, 8.49, 18.82], [3.0, 2.49, 18.82], [3.0, 0.75, 19.35], [1.5, 3.75, 19.35], [3.0, 6.75, 19.35], [1.5, 9.75, 19.35], [3.0, 11.0, 19.87], [3.0, 5.0, 19.87], [1.5, 9.24, 21.31], [1.5, 3.24, 21.31], [1.5, 1.5, 21.84], [3.0, 4.5, 21.84], [1.5, 7.5, 21.84], [3.0, 10.5, 21.84], [1.49, 11.71, 22.35], [1.49, 5.7, 22.35], [3.0, 10.03, 23.74], [3.0, 4.03, 23.74], [3.01, 2.25, 24.21], [1.48, 5.25, 24.26], [3.0, 8.25, 24.21], [1.48, 11.25, 24.26], [3.0, 0.46, 24.7], [3.0, 6.46, 24.7], [1.54, 10.76, 26.17], [1.54, 4.76, 26.17], [1.62, 2.96, 26.59], [6.0, 6.07, 26.9], [1.62, 8.96, 26.59], [6.0, 0.08, 26.9], [1.7, 1.23, 27.25], [1.7, 7.23, 27.25], [4.5, 4.73, 6.53], [4.5, 10.73, 6.53], [4.5, 8.95, 7.09], [6.0, 11.74, 7.1], [4.5, 2.95, 7.09], [6.0, 5.74, 7.1], [4.5, 7.11, 7.46], [4.5, 1.11, 7.46], [0.0, 5.5, 9.01], [0.0, 11.5, 9.01], [0.0, 9.72, 9.5], [4.5, 0.74, 9.43], [0.0, 3.72, 9.5], [4.5, 6.73, 9.43], [0.0, 7.93, 9.96], [0.0, 1.93, 9.96], [4.5, 6.24, 11.35], [4.5, 0.24, 11.35], [4.5, 10.49, 11.88], [6.0, 1.5, 11.88], [4.5, 4.49, 11.88], [6.0, 7.49, 11.88], [4.5, 8.75, 12.41], [4.5, 2.75, 12.41], [6.0, 6.99, 13.84], [6.0, 0.99, 13.84], [6.0, 11.25, 14.37], [4.5, 2.25, 14.37], [6.0, 5.25, 14.37], [4.5, 8.25, 14.37], [6.0, 9.5, 14.9], [6.0, 3.5, 14.9], [4.5, 7.74, 16.33], [4.5, 1.74, 16.33], [4.5, 12.0, 16.86], [6.0, 3.0, 16.86], [4.5, 6.0, 16.86], [6.0, 9.0, 16.86], [4.5, 10.25, 17.38], [4.5, 4.25, 17.38], [6.0, 8.49, 18.82], [6.0, 2.49, 18.82], [6.0, 0.75, 19.35], [4.5, 3.75, 19.35], [6.0, 6.75, 19.35], [4.5, 9.75, 19.35], [6.0, 11.0, 19.87], [6.0, 5.0, 19.87], [4.5, 9.24, 21.31], [4.5, 3.24, 21.31], [4.5, 1.5, 21.84], [6.0, 4.5, 21.84], [4.5, 7.5, 21.84], [6.0, 10.5, 21.84], [4.52, 11.7, 22.35], [4.52, 5.7, 22.35], [0.0, 10.02, 23.76], [0.0, 4.02, 23.76], [6.0, 2.24, 24.3], [4.53, 5.25, 24.26], [0.0, 8.24, 24.3], [4.52, 11.25, 24.26], [6.0, 0.47, 24.88], [0.0, 6.47, 24.88], [4.47, 10.76, 26.17], [4.47, 4.76, 26.17], [4.38, 2.96, 26.58], [3.0, 5.97, 26.56], [4.39, 8.96, 26.59], [3.0, 11.96, 26.57], [4.31, 1.23, 27.25], [4.31, 7.23, 27.25], [3.0, 10.75, 38.05], [6.0, 10.75, 38.27], [6.0, 10.76, 35.3], [3.0, 10.75, 35.31], [3.0, 10.75, 32.4], [6.0, 10.75, 32.4], [0.0, 10.63, 29.59], [3.0, 10.73, 29.4], [3.0, 4.75, 38.05], [6.0, 4.75, 38.27], [6.0, 4.76, 35.3], [3.0, 4.75, 35.31], [3.0, 4.75, 32.4], [6.0, 4.76, 32.4], [6.0, 4.63, 29.59], [3.0, 4.73, 29.4], [6.0, 1.75, 38.05], [3.0, 1.75, 38.27], [3.0, 1.76, 35.3], [6.0, 1.75, 35.31], [6.0, 1.73, 32.47], [3.0, 1.75, 32.3], [3.0, 1.72, 29.25], [6.0, 1.76, 29.67], [6.0, 7.75, 38.05], [3.0, 7.75, 38.27], [3.0, 7.76, 35.3], [6.0, 7.75, 35.31], [6.0, 7.74, 32.47], [3.0, 7.75, 32.3], [3.0, 7.72, 29.25], [6.0, 7.76, 29.67]], "relaxed_positions_A": [[1.5, 4.73, 6.53], [1.5, 10.73, 6.53], [1.5, 8.95, 7.09], [3.0, 11.74, 7.1], [1.5, 2.95, 7.09], [3.0, 5.74, 7.1], [1.5, 7.11, 7.46], [1.5, 1.11, 7.46], [3.0, 5.5, 9.01], [3.0, 11.5, 9.01], [3.0, 9.72, 9.5], [1.5, 0.74, 9.43], [3.0, 3.72, 9.5], [1.5, 6.73, 9.43], [3.0, 7.93, 9.96], [3.0, 1.93, 9.96], [1.5, 6.24, 11.35], [1.5, 0.24, 11.35], [1.5, 10.49, 11.88], [3.0, 1.5, 11.88], [1.5, 4.49, 11.88], [3.0, 7.49, 11.88], [1.5, 8.75, 12.41], [1.5, 2.75, 12.41], [3.0, 6.99, 13.84], [3.0, 0.99, 13.84], [3.0, 11.25, 14.37], [1.5, 2.25, 14.37], [3.0, 5.25, 14.37], [1.5, 8.25, 14.37], [3.0, 9.5, 14.9], [3.0, 3.5, 14.9], [1.5, 7.74, 16.33], [1.5, 1.74, 16.33], [1.5, 12.0, 16.86], [3.0, 3.0, 16.86], [1.5, 6.0, 16.86], [3.0, 9.0, 16.86], [1.5, 10.25, 17.38], [1.5, 4.25, 17.38], [3.0, 8.49, 18.82], [3.0, 2.49, 18.82], [3.0, 0.75, 19.35], [1.5, 3.75, 19.35], [3.0, 6.75, 19.35], [1.5, 9.75, 19.35], [3.0, 11.0, 19.87], [3.0, 5.0, 19.87], [1.5, 9.24, 21.31], [1.5, 3.24, 21.31], [1.5, 1.5, 21.84], [3.0, 4.5, 21.84], [1.5, 7.5, 21.84], [3.0, 10.5, 21.84], [1.51, 11.76, 22.35], [1.51, 5.76, 22.35], [3.0, 9.99, 23.86], [3.0, 3.99, 23.86], [3.0, 2.23, 24.32], [1.5, 5.28, 24.32], [3.0, 8.23, 24.32], [1.5, 11.28, 24.32], [3.0, 0.47, 24.81], [3.0, 6.47, 24.81], [1.27, 10.86, 26.54], [1.27, 4.86, 26.54], [1.56, 3.04, 26.39], [6.01, 6.82, 26.65], [1.56, 9.04, 26.39], [6.01, 0.82, 26.65], [1.75, 1.37, 27.14], [1.75, 7.37, 27.14], [4.5, 4.73, 6.53], [4.5, 10.73, 6.53], [4.5, 8.95, 7.09], [6.0, 11.74, 7.1], [4.5, 2.95, 7.09], [6.0, 5.74, 7.1], [4.5, 7.11, 7.46], [4.5, 1.11, 7.46], [0.0, 5.5, 9.01], [0.0, 11.5, 9.01], [0.0, 9.72, 9.5], [4.5, 0.74, 9.43], [0.0, 3.72, 9.5], [4.5, 6.73, 9.43], [0.0, 7.93, 9.96], [0.0, 1.93, 9.96], [4.5, 6.24, 11.35], [4.5, 0.24, 11.35], [4.5, 10.49, 11.88], [6.0, 1.5, 11.88], [4.5, 4.49, 11.88], [6.0, 7.49, 11.88], [4.5, 8.75, 12.41], [4.5, 2.75, 12.41], [6.0, 6.99, 13.84], [6.0, 0.99, 13.84], [6.0, 11.25, 14.37], [4.5, 2.25, 14.37], [6.0, 5.25, 14.37], [4.5, 8.25, 14.37], [6.0, 9.5, 14.9], [6.0, 3.5, 14.9], [4.5, 7.74, 16.33], [4.5, 1.74, 16.33], [4.5, 12.0, 16.86], [6.0, 3.0, 16.86], [4.5, 6.0, 16.86], [6.0, 9.0, 16.86], [4.5, 10.25, 17.38], [4.5, 4.25, 17.38], [6.0, 8.49, 18.82], [6.0, 2.49, 18.82], [6.0, 0.75, 19.35], [4.5, 3.75, 19.35], [6.0, 6.75, 19.35], [4.5, 9.75, 19.35], [6.0, 11.0, 19.87], [6.0, 5.0, 19.87], [4.5, 9.24, 21.31], [4.5, 3.24, 21.31], [4.5, 1.5, 21.84], [6.0, 4.5, 21.84], [4.5, 7.5, 21.84], [6.0, 10.5, 21.84], [4.49, 11.76, 22.35], [4.49, 5.76, 22.35], [0.0, 10.03, 23.82], [-0.0, 4.03, 23.82], [6.0, 2.28, 24.21], [4.5, 5.27, 24.32], [-0.0, 8.28, 24.21], [4.5, 11.27, 24.32], [6.0, 0.54, 24.69], [-0.0, 6.54, 24.69], [4.73, 10.85, 26.54], [4.73, 4.85, 26.54], [4.44, 3.04, 26.39], [3.0, 5.75, 26.77], [4.44, 9.04, 26.39], [3.0, 11.75, 26.77], [4.26, 1.36, 27.15], [4.26, 7.36, 27.15], [3.0, 10.85, 37.77], [6.0, 10.86, 37.99], [6.0, 10.86, 35.02], [3.0, 10.86, 35.02], [3.0, 10.87, 32.12], [6.0, 10.86, 32.0], [-0.0, 10.76, 28.64], [3.0, 10.84, 29.26], [3.0, 4.85, 37.77], [6.0, 4.86, 37.99], [6.0, 4.86, 35.02], [3.0, 4.86, 35.02], [3.0, 4.87, 32.12], [6.0, 4.86, 32.0], [6.0, 4.76, 28.64], [3.0, 4.84, 29.26], [6.0, 1.85, 37.77], [3.0, 1.86, 37.99], [3.0, 1.86, 35.02], [6.0, 1.86, 35.02], [6.0, 1.85, 32.15], [3.0, 1.86, 32.06], [3.0, 1.84, 29.02], [6.0, 1.94, 29.4], [6.0, 7.85, 37.77], [3.0, 7.86, 37.99], [3.0, 7.86, 35.02], [6.0, 7.86, 35.02], [6.0, 7.85, 32.15], [3.0, 7.86, 32.06], [3.0, 7.84, 29.02], [6.0, 7.94, 29.4]], "largest_force_eV_per_A": 0.063}, "notes_on_the_results": {"warnings": ["The Fermi level has reached r²SCAN's own conduction band, whose carriers hold it back, so the barriers are less sure. The edges are read just behind the relaxed atoms."]}, "run_times": ["structure search with the learned potential PET-MAD and D3 (176 atoms): 346 s on 16 vCPUs (AMD EPYC).", "r²SCAN+rVV10 potentials and edges of a bulk crystal in our DFT code (8 atoms): 10 s on 16 vCPUs (Intel Xeon).", "HSE06 band edges of a bulk crystal in our DFT code (8 atoms): 15 s on 16 vCPUs (AMD EPYC).", "r²SCAN+rVV10 relaxation of a slab in our DFT code, 4 runs (32 to 176 atoms): 81 to 4,073 s each on 16 vCPUs (AMD EPYC, Intel Xeon).", "r²SCAN+rVV10 single point of a slab in our DFT code (176 atoms): 333 s on 60 vCPUs (AMD EPYC).", "r²SCAN+rVV10 single point of a slab in our DFT code, 2 runs (32 to 144 atoms): 23 to 721 s each on 16 vCPUs (Intel Xeon)."]}